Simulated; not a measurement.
{"property": "cleavage", "host": "ZrO2", "host_structure": "tetragonal", "plane": "(1 0 1)", "series": ["The cleavage of tetragonal ZrO2", "The cleavage of tetragonal crystals on (1 0 1)"], "definition": "The work of separation is the energy to part the crystal at a cut, per unit area, and so is the sum of the two new faces' energies. The rigid one moves the two sides apart with no atom relaxed, and the traction is its slope with the opening. The cut is the one with the lowest relaxed work that was found in the plane's own cell, and the lowest work also counts any wider cell that was searched. Griffith's toughness is the stress intensity at which a sharp mode-I crack on this plane releases the lowest work, by anisotropic elasticity in plane strain. It is given as a range over the directions of the crack's front. It leaves out lattice trapping and plastic flow, so a ductile metal's real toughness is far higher. The z axis is the plane's normal, so a slab's upper face is (1 0 1).", "method": "r²SCAN in VASP 6.6.1 (a patched build), on 36 atoms that are 17.8 Å thick, in a cell of 3.60 × 6.35 Å, with about 12.5 Å of vacuum once they're apart. The learned potential PET-MAD ranked 21 cuts of the plane's own cell, and searched the lowest for other forms, in 130 relaxations from shakes and bursts of heat. It searched 3 doubled cells likewise, for reconstructions and stepped cuts, in 2994 more. r²SCAN then relaxed the starts that are listed, and every value and structure here is DFT's. No atom was added or removed, and a reconstruction of a longer period would be missed. Forms in which N or O pairs as in a molecule were left out, where there was any other. Proposed forms in which a layer peels off were left out, since in a metastable crystal they begin another phase. So were clean faces on which the search's heat or hard shakes had put an atom on another element's site, or sunk one metal below another, which takes diffusion. The slab's middle, with 10 of its atoms, was held as in the crystal. The rest was relaxed on 8 k-points, and the energy is on 20 k-points, with Gaussian smearing of 0.07 eV and, where its faces differ, a dipole correction. A relaxation had that only if the slab has a gap and its two vacuum levels differ by over 1 eV. The closed cell has the same points in the plane, and its cut was opened by lengthening its third vector. All values are from plane waves to 600 eV and the PAW datasets Zr_sv_GW and O_GW_new. Stresses were corrected for the basis's Pulay stress. Moments, parallel on each face, were tried on the atoms that lose bonds, in the rigid cut and in any low slab with a gap under 0.6 eV. A magnetic state is given if it's over 4 meV lower, so where moments are just setting in, a traction can be too high by a few per cent of the peak. PBEsol and r²SCAN+rVV10 repeated the key energies, and the traction at r²SCAN's peak, as single points on its structures, strained to their own lattices, but for r²SCAN+rVV10, which is on r²SCAN's. HSE06 repeated the relaxed work on the unstrained structures and 12 k-points, with r²SCAN's change to the finer mesh added. The other functionals had the starting moments of r²SCAN's magnetic states, and tried no others. Bader's charges are from critic2. Neighbours are listed out to 2.53 Å, or to 1.22 times the nearest one's distance if that is more, and gaps are those on the k-mesh. There is no spin–orbit coupling, zero-point motion or temperature.", "known_errors": "On the cases calculated so far, the main method missed its check against published measurements, most of them taken from abstracts or at second hand: Griffith's toughness was off by 31% (0.18 MPa√m) at the median of 37 measured planes of brittle crystals, and too low in 25, and the order was right in 92% of the pairs whose measurements differ by over 30%. The plane of lowest toughness was one that is seen to cleave most readily in 36 of 47 crystals. In a sample of planes, a finer k-mesh or a thicker slab moved the work by under 1%, but by 3% where a face reconstructs deeply. Single points in a second code, our DFT code, on the same structures gave most works within 2%, and all within about 4%. With dispersion a slab still attracts its images: twice the vacuum raised such functionals' works by up to 0.013 J/m², which is 3% of a layered crystal's. A harder search of the wider cells was then added wherever a wider form competes, except in metallic elements, but such a plane may have a still lower one. The traction is that of the cut of the lowest rigid work, and on the learned potential another cut's peak is over 10% lower in 4% of planes.", "rigid_work_of_separation_J_per_m2": {"r2SCAN": 2.77, "PBEsol": 2.6, "r2SCAN+rVV10": 3.22}, "relaxed_work_of_separation_J_per_m2": {"r2SCAN": 2.53, "PBEsol": 2.35, "r2SCAN+rVV10": 2.97, "HSE06": 2.37}, "relaxed_work_of_separation_in_a_wider_cell_J_per_m2": {"r2SCAN": 2.48, "PBEsol": 2.31, "r2SCAN+rVV10": 2.93, "HSE06": 2.3}, "agreement_on_the_lowest_work": "The methods span 0.63 J/m², or 25% of their mean size.", "peak_traction_GPa": {"r2SCAN": 24.7, "PBEsol": 24.1, "r2SCAN+rVV10": 26.2}, "agreement_on_the_traction": "The methods span 2.1 GPa, or 8% of their mean size.", "opening_at_the_peak_r2SCAN_ang": 0.39, "Griffith_toughness_r2SCAN_MPa_sqrt_m": [0.67, 0.7], "stiffness_along_the_normal_r2SCAN_GPa": 255, "cut": {"bonds_broken_in_the_cell": "2 Zr–O of 2.07 Å, 2 Zr–O of 2.40 Å", "outermost_atoms": "1 O on both faces", "gap_between_its_atomic_planes_ang": 1.17, "bonds_broken_per_nm2": 17.5, "rigid_work_per_broken_bond_r2SCAN_eV": 0.99}, "perfect_crystal_r2SCAN": {"space_group": "P4_2/nmc (137)", "conventional_cell_to_which_the_indices_refer": {"a_ang": 3.601, "c_ang": 5.228}, "gap_eV": 4.59, "atoms": [{"element": "O", "neighbours_ang": "2 Zr at 2.074, 2 Zr at 2.399", "bader_charge_e": -1.35}, {"element": "Zr", "neighbours_ang": "4 O at 2.074, 4 O at 2.399", "bader_charge_e": 2.69}]}, "rigid_opening_r2SCAN": {"columns": ["opening_ang", "energy_J_per_m2", "traction_GPa", "gap_eV"], "rows": ["0 | 0.0 | -0.01 | 4.61", "0.15 | 0.153 | 17.9 | 4.54", "0.3 | 0.477 | 24.0 | 4.44", "0.39 | 0.697 | 24.7 | 4.37", "0.45 | 0.844 | 24.4 | 4.33", "0.6 | 1.194 | 22.0 | 4.26", "0.8 | 1.592 | 17.7 | 4.16", "1.05 | 1.967 | 12.6 | 4.08", "1.4 | 2.307 | 7.36 | 4.01", "1.9 | 2.559 | 3.34 | 3.96", "2.6 | 2.701 | 1.14 | 3.9", "3.6 | 2.757 | 0.26 | 3.86", "apart | 2.77 | – | 3.86"]}, "starts_on_the_coarser_mesh_r2SCAN": [{"start": "the rigid cut", "cut": {"bonds_broken_in_the_cell": "4 Zr–O of 2.07 Å, 4 Zr–O of 2.40 Å", "outermost_atoms": "1 O on both faces", "shape": "the sides interlock by 1.48 Å"}, "work_J_per_m2": 2.53, "ended": "with atoms on other sites"}, {"start": "the rigid cut", "work_J_per_m2": 2.53, "ended": "as the one given"}, {"start": "another start's end, with its atoms renumbered", "work_J_per_m2": 2.53}, {"start": "the potential's lowest", "work_J_per_m2": 2.53}, {"start": "the potential's lowest", "work_J_per_m2": 2.53}, {"start": "a shake of the best", "work_J_per_m2": 2.53}, {"start": "the potential's lowest", "cells": 2, "work_J_per_m2": 2.48}, {"start": "the potential's lowest", "cells": 2, "cut": "another, which is stepped", "work_J_per_m2": 2.48, "ended": "as the one given"}, {"start": "a shake of the best", "cells": 2, "cut": "another, which is stepped", "work_J_per_m2": 2.48}], "relaxed_slab_r2SCAN": {"slab_gap_eV": 4.17, "ionisation_energy_of_the_highest_filled_level_which_may_be_a_surface_state_eV": 7.06, "outermost_atoms_of_either_face": [{"element": "O", "depth_ang": 0.0, "moved_outwards_ang": -0.08, "moved_sideways_ang": 0.12, "neighbours_ang": "1 Zr at 2.043, 2 Zr at 2.360", "bader_charge_e": -1.34}, {"element": "O", "depth_ang": 0.21, "moved_outwards_ang": 0.03, "moved_sideways_ang": 0.02, "neighbours_ang": "2 Zr at 2.120, 1 Zr at 2.451", "bader_charge_e": -1.35}, {"element": "Zr", "depth_ang": 0.82, "moved_outwards_ang": 0.01, "moved_sideways_ang": 0.11, "neighbours_ang": "1 O at 2.043, 1 O at 2.101, 2 O at 2.120, 2 O at 2.365, 1 O at 2.494", "bader_charge_e": 2.65}, {"element": "Zr", "depth_ang": 0.95, "moved_outwards_ang": -0.12, "moved_sideways_ang": 0.01, "neighbours_ang": "1 O at 2.040, 2 O at 2.079, 1 O at 2.243, 2 O at 2.360, 1 O at 2.451", "bader_charge_e": 2.68}, {"element": "O", "depth_ang": 1.5, "moved_outwards_ang": -0.09, "moved_sideways_ang": 0.04, "neighbours_ang": "2 Zr at 2.079, 1 Zr at 2.284, 1 Zr at 2.494, 2 O at 2.530", "bader_charge_e": -1.34}], "structure": {"cell_ang": [[3.601, 0.0, 0.0], [0.0, 6.348, 0.0], [0.0, 0.0, 29.1]], "atoms_ang": ["O -1.801 -3.116 6.326", "O 0.000 -0.303 6.537", "Zr 0.000 2.035 7.272", "Zr -1.801 -1.244 7.143", "O -1.801 1.155 7.826", "O 0.000 -2.446 8.094", "O -1.801 -1.011 9.232", "O 0.000 1.756 9.498", "Zr 0.000 4.081 10.147", "Zr -1.801 0.868 10.092", "O -1.801 3.213 10.717", "O 0.000 -0.381 11.005", "O -1.801 1.079 12.183", "O 0.000 3.803 12.497", "Zr 0.000 6.130 13.080", "Zr -1.801 2.955 13.080", "O -1.801 5.282 13.664", "O 0.000 1.651 13.979", "O -1.801 3.129 15.147", "O 0.000 5.846 15.462", "Zr 0.000 8.173 16.046", "Zr -1.801 4.999 16.046", "O -1.801 7.325 16.630", "O 0.000 3.702 16.944", "O -1.801 5.161 18.122", "O 0.000 7.915 18.410", "Zr 0.000 10.260 19.035", "Zr -1.801 7.048 18.980", "O -1.801 9.372 19.628", "O 0.000 5.791 19.895", "O -1.801 7.226 21.032", "O 0.000 9.974 21.301", "Zr 0.000 12.372 21.983", "Zr -1.801 9.093 21.854", "O -1.801 11.431 22.590", "O 0.000 7.896 22.801"]}}, "slab_in_the_wider_cell_r2SCAN": {"cell": "3.60 × 12.70 Å", "sort": "a reconstruction of the same cut, though it was reached from a stepped one", "slab_gap_eV": 4.45, "ionisation_energy_of_the_highest_filled_level_which_may_be_a_surface_state_eV": 7.26, "outermost_atoms_of_either_face": [{"element": "O", "depth_ang": 0.0, "neighbours_ang": "1 Zr at 2.032, 1 Zr at 2.096", "bader_charge_e": -1.3}, {"element": "O", "depth_ang": 0.3, "neighbours_ang": "1 Zr at 2.115, 1 Zr at 2.141, 1 Zr at 2.383", "bader_charge_e": -1.35}, {"element": "Zr", "depth_ang": 0.89, "neighbours_ang": "1 O at 2.032, 1 O at 2.086, 1 O at 2.115, 1 O at 2.141, 1 O at 2.354, 1 O at 2.404, 1 O at 2.515", "bader_charge_e": 2.65}, {"element": "Zr", "depth_ang": 1.01, "neighbours_ang": "1 O at 1.992, 1 O at 2.081, 1 O at 2.096, 1 O at 2.122, 1 O at 2.278, 1 O at 2.383", "bader_charge_e": 2.66}, {"element": "O", "depth_ang": 1.57, "neighbours_ang": "1 Zr at 1.992, 1 Zr at 2.122, 1 Zr at 2.309, 1 O at 2.513, 1 Zr at 2.515", "bader_charge_e": -1.33}], "structure": {"cell_ang": [[3.601, 0.0, 0.0], [0.0, 12.696, 0.0], [0.0, 0.0, 31.5]], "atoms_ang": ["O -1.941 1.209 8.984", "O -1.661 7.557 8.984", "O -2.075 -3.034 7.411", "O 0.131 3.904 9.251", "O -1.912 -0.977 10.376", "O -1.527 3.314 7.411", "O -0.150 -0.246 7.710", "O 0.149 6.102 7.710", "Zr -0.214 2.028 8.419", "Zr -1.966 -1.212 8.304", "Zr 0.214 8.376 8.419", "Zr -1.636 5.136 8.304", "O -1.832 3.231 11.879", "O -1.770 9.580 11.879", "O -0.132 -2.444 9.251", "O 0.049 5.966 12.175", "O -1.837 1.083 13.348", "O -1.689 5.371 10.376", "O -0.108 1.766 10.680", "O 0.107 8.114 10.680", "Zr -0.036 4.084 11.298", "Zr -1.913 0.890 11.270", "Zr 0.036 10.432 11.298", "Zr -1.689 7.238 11.270", "O -1.801 5.281 14.832", "O -1.801 11.630 14.832", "O -0.049 -0.382 12.175", "O 0.000 7.998 15.147", "O -1.801 3.129 16.315", "O -1.765 7.431 13.348", "O 0.000 3.803 13.664", "O 0.000 10.151 13.664", "Zr 0.000 6.129 14.248", "Zr -1.801 2.955 14.248", "Zr 0.000 12.477 14.248", "Zr -1.801 9.303 14.248", "O -1.801 7.325 17.798", "O -1.801 13.673 17.798", "O 0.000 1.650 15.147", "O -0.036 10.044 18.114", "O -1.752 5.161 19.288", "O -1.801 9.477 16.315", "O 0.000 5.846 16.630", "O 0.000 12.194 16.630", "Zr 0.000 8.172 17.214", "Zr -1.801 4.998 17.214", "Zr 0.000 14.520 17.214", "Zr -1.801 11.346 17.214", "O -1.908 9.361 20.783", "O -1.694 15.709 20.783", "O 0.036 3.696 18.114", "O -0.112 12.104 21.086", "O -1.669 7.223 22.211", "O -1.850 11.509 19.288", "O -0.031 7.896 19.584", "O 0.030 14.244 19.584", "Zr -0.113 10.237 20.192", "Zr -1.837 7.044 20.165", "Zr 0.112 16.585 20.192", "Zr -1.765 13.392 20.165", "O -1.950 11.373 23.752", "O -1.651 17.721 23.752", "O 0.111 5.756 21.086", "O -0.274 14.161 24.051", "O 0.274 7.813 24.051", "O -1.933 13.572 22.211", "O -0.140 9.918 22.479", "O 0.140 16.266 22.479", "Zr -0.165 12.339 23.158", "Zr -2.015 9.099 23.043", "Zr 0.165 18.687 23.158", "Zr -1.587 15.447 23.043"]}}, "run_times": ["r²SCAN relaxation of the crystal, in VASP (6 atoms): 273 s on 16 vCPUs (AMD EPYC).", "a search of cuts and their faces on the learned potential PET-MAD (36 atoms): 408 s on 16 vCPUs (AMD EPYC).", "r²SCAN relaxation of a slab, in VASP, 11 runs (36 to 72 atoms): 475 to 6,108 s each on 32 vCPUs (AMD EPYC, Intel Xeon).", "r²SCAN relaxation of a slab, from a shake, in VASP, 2 runs (36 to 72 atoms): 1,529 to 6,094 s each on 32 vCPUs (AMD EPYC).", "r²SCAN single point of a slab, in VASP, 9 runs (36 to 72 atoms): 245 to 1,801 s each on 32 vCPUs (AMD EPYC, Intel Xeon).", "r²SCAN single point of the closed cell, in VASP, 2 runs (36 atoms): 133 to 207 s each on 32 vCPUs (AMD EPYC).", "r²SCAN single point of a partly opened cut, in VASP, 11 runs (36 atoms): 215 to 392 s each on 32 vCPUs (AMD EPYC, Intel Xeon).", "PBEsol relaxation of the crystal, in VASP (6 atoms): 50 s on 16 vCPUs (AMD EPYC).", "PBEsol single point of the closed cell, in VASP (36 atoms): 153 s on 32 vCPUs (AMD EPYC).", "PBEsol single point of a slab, in VASP, 4 runs (36 to 72 atoms): 364 to 1,351 s each on 32 vCPUs (AMD EPYC).", "PBEsol single point of a partly opened cut, in VASP (36 atoms): 118 s on 32 vCPUs (Intel Xeon).", "r²SCAN+rVV10 single point of the closed cell, in VASP (36 atoms): 214 s on 32 vCPUs (Intel Xeon).", "r²SCAN+rVV10 single point of a slab, in VASP, 4 runs (36 to 72 atoms): 281 to 2,259 s each on 32 vCPUs (AMD EPYC, Intel Xeon).", "r²SCAN+rVV10 single point of a partly opened cut, in VASP (36 atoms): 232 s on 32 vCPUs (AMD EPYC).", "HSE06 single point of the closed cell, in VASP (36 atoms): 5,220 s on 32 vCPUs (AMD EPYC).", "HSE06 single point of a slab, in VASP, 3 runs (36 to 72 atoms): 9,093 to 25,750 s each on 32 vCPUs (AMD EPYC, Intel Xeon).", "a search of faces in a wider cell on the learned potential PET-MAD, 6 runs (72 atoms): 1,964 to 5,950 s each on 16 vCPUs (AMD EPYC, Intel Xeon).", "r²SCAN phonons and stiffness of the unstrained crystal, in VASP (24 atoms): 477 s on 32 vCPUs (AMD EPYC)."]}